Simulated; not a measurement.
{"material": "Fm-3m YP(100) on P2₁/c SrNb₂O₆(011)", "family": "metals on semiconductors and insulators", "design": {"substrate": "SrNb2O6", "film": "YP", "fit": 1}, "method": "One abrupt interface between two stoichiometric slabs in vacuum, at 0 K, with the film strained to the substrate. Indices are on the axes of each space group's standard setting. Each crystal was relaxed beforehand in r²SCAN+rVV10 in VASP. The learned potential PET-MAD ranked its faces and endings, and with D3 chose the arrangement, and but for magnetic metals and some other magnets set the film's thinning and inner displacements and each slab's far face, which DFT holds as they are. r²SCAN+rVV10 in our DFT code (PAW, 480 eV, dipole correction) relaxed up to 6 Å on each side of the interface, and the same atoms of each slab alone, for up to three pairs of endings. The values are those of the pair with the highest work of separation less the cost of its two cuts, which is the potential's less what the bare slabs gain in DFT. Band edges are those of the unstrained bulk crystals in HSE06, plus any spin–orbit shift from r²SCAN in VASP, lined up by the atoms' potentials in each slab's middle, and followed to the interface along any field there.", "check_against_measurements": {"summary": "The barriers were compared with published measurements on 249 pairs, whatever face was measured and with a pair's two barriers related by its measured gap, and were 0.45 eV off for electrons and 0.53 for holes (root mean square), with the largest misses on wide gaps. Their differences between two substrates under one metal beat predicting none, though for electrons only narrowly without the gaps of over 5 eV, but those between two metals on one substrate didn't: they were 0.44 eV off against 0.38, though 70% of those measured at 0.2 eV or more had the right sign. The works were compared with those of 62 pairs, mostly from liquid drops on ceramics or glass and then raised by 28% (the median by which the solid metals' calculated surface energies exceed their liquids' measured surface tensions), and were 0.76 J/m² too high on average, most of all on nitrides, SiC and diamond, and their differences were worse than predicting none (1.04 against 0.54 J/m²). The dipole is unchecked. Where two metals' barriers were calculated to differ by 0.65 eV or more, the measured difference was typically a third of that, so a ranking of metals is the calculation's, and may not hold in real contacts. The 25 electron barriers that were calculated at 0.6 eV or less, with 1.5 eV or more for holes, were 0.5 eV too low on average. About a fifth of the library was added after this comparison: most of its magnets, ordered alloys and semimetals, every crystal of over 24 atoms, and those with Pr, Nd or a noble gas. Eleven electron barriers with those metals, seven of them Cr's, were then 0.77 eV off, or 0.43 without Cr on BN, which was 2.2 eV too low. Three more were stopped unfinished.", "properties": {"electron barrier": {"bar": "missed, with an error in a change of substrate of 0.63 eV, against a bar of 0.40 and 1.31 for predicting no change", "least_change_taken_as_resolved": "0.65 eV"}, "hole barrier": {"bar": "missed, with an error in a change of substrate of 0.80 eV, against a bar of 0.40 and 1.71 for predicting no change", "least_change_taken_as_resolved": "0.8 eV"}}, "failed": {"a barrier's change between two metals on one substrate": "an error of 0.44 eV, against a bar of 0.40 and 0.38 for predicting no change", "work of separation": "an error in a change of 1.04 J/m², against a bar of 0.45 and 0.54 for predicting no change"}}, "known_limit": "Against measurements of liquid metals on crystals with a gap, this method's works of separation did worse than predicting no change. They are those of ideal, clean faces, and can be many times the measured ones, above all on diamond, SiC and nitrides.", "warnings": ["Only those faces of SrNb₂O₆ that have small cells were tried, so it may have one of lower energy.", "Nothing tests how far the two crystals would react in time, or whether this interface could be grown. Other faces, endings or oxygen contents can give very different values."], "caution": "Some of these results are doubtful; see the notes after them.", "substrate": {"formula": "SrNb2O6", "space_group": "P2_1/c", "lattice_lengths_A": [7.688, 5.586, 11.003], "face": "(011)", "cells_in_the_ending": 1, "outer_planes_before_relaxing": "Sr, SrO₂ at 0.4 Å, O₃ at 1.2 Å, Nb₂O₅ at 1.6 Å (the cut goes through a plane of Sr₂, and leaves it partly filled, with Sr)", "on_the_relaxed_bare_face": "each element's outermost atom lies at a depth of 0.0 Å for O, 0.0 Å for Sr and 1.3 Å for Nb", "hse06_gap_eV": 4.51, "r2scan_rvv10_gap_without_spin_orbit_coupling_eV": 3.51, "spin_orbit_coupling_included": true, "bare_ionisation_energy_eV": 6.38, "bare_electron_affinity_eV": 1.87}, "film": {"formula": "YP", "space_group": "Fm-3m", "lattice_lengths_A": [5.67, 5.67, 5.67], "face": "(100)", "cells_in_the_ending": 1, "outer_planes_before_relaxing": "YP, YP at 2.8 Å", "on_the_relaxed_bare_face": "each element's outermost atom lies at a depth of 0.0 Å for P and 0.1 Å for Y", "note": "The lattice lengths are the unstrained crystal's, and the bare levels the strained film's.", "bare_work_function_eV": 3.98}, "fit": "6 cells of YP(100) on 1 of SrNb₂O₆(011), with [011] along [100], in 94.9 Å² and 204 atoms; the film is strained by +2.6% and −4.1% in the plane and +0.3% along its normal", "values": {"electron_barrier_eV": 0.71, "hole_barrier_eV": 3.8, "work_of_separation_J_per_m2": 0.72, "shortest_distance_across_A": 2.27, "interface_dipole_eV": 1.4}, "standard_errors": {}, "definitions": {"electron_barrier_eV": "The substrate's conduction edge less the Fermi level.", "hole_barrier_eV": "The Fermi level less the substrate's valence edge.", "work_of_separation_J_per_m2": "The energy to part the interface into two relaxed slabs, with the film still strained.", "shortest_distance_across_A": "The shortest distance between an atom of the substrate and one of the film.", "interface_dipole_eV": "How far joining raises the film's levels against the substrate's, from where a common vacuum level puts them."}, "search": ["the learned potential PET-MAD, with D3's dispersion, relaxed 32 placings of 2 pairs of endings, and has a work of separation of 0.79 J/m² for this one", "SrNb₂O₆ ends, before relaxing and in one cell of its face, in Sr, SrO₂ at 0.4 Å, O₃ at 1.2 Å, Nb₂O₅ at 1.6 Å (the cut goes through a plane of Sr₂, and leaves it partly filled, with Sr)", "YP ends, before relaxing and in one cell of its face, in YP, YP at 2.8 Å"], "other_endings": ["in the same DFT with SrNb₂O₆ ending in another arrangement of the same planes, which ranks 0.04 J/m² behind: electron barrier 0.74 eV, hole barrier 3.77 eV, dipole +1.51 eV and work of separation 0.73 J/m², with a bare ionisation energy of 6.23 eV for SrNb₂O₆ and Y–O nearest across (its joined cell's furthest atom, of Sr, moved 1.24 Å; less sure, for a rearranged joined cell)"], "bonding": "shortest distance across 2.27 Å (Y–O, the film's atom first); contacts within 1.17 times their covalent radii and 0.7 Å of both atoms' shortest: Y–O 2.1 per nm² at 2.27 Å, P–Sr 3.2 per nm² at 2.99–3.33 Å, Y–Sr 2.1 per nm² at 3.54–3.55 Å", "structure": {"cell_A": [[7.688, 0.0, 0.0], [0.068, 12.339, 0.0], [0.0, 0.0, 48.0]], "symbols": "Sr O Sr O O O O O O O Nb Nb O O Nb O Nb O O Nb O Nb O O Nb Nb O O O O O O O Sr O Sr Sr O Sr O O O O O O O Nb Nb O O Nb O Nb O O Nb O Nb O O Nb Nb O O O O O O O Sr O Sr Sr O Sr O O O O O O O Nb Nb O O Nb O Nb O O Nb O Nb O O Nb Nb O O O O O O O Sr O Sr Sr O Sr O O O O O O O Nb Nb O O Nb O Nb O O Nb O Nb O O Nb Nb O O O O O O O Sr O Sr Y P Y P Y P Y P Y P Y P Y P Y P Y P Y P Y P Y P Y P Y P Y P Y P Y P Y P Y P Y P Y P Y P Y P Y P Y P Y P Y P Y P Y P Y P", "substrate_atoms": 144, "positions_from_the_learned_potential_A": [[1.99, 1.76, 7.39], [3.6, 5.96, 7.38], [2.03, 7.79, 7.63], [0.42, 5.97, 7.38], [2.04, 10.53, 7.87], [3.7, 3.14, 8.25], [0.28, 3.14, 8.25], [4.09, 8.83, 8.58], [7.66, 8.84, 8.55], [5.85, 4.94, 8.92], [3.83, 10.87, 8.66], [0.08, 10.88, 8.66], [0.35, 0.37, 8.49], [3.62, 0.39, 8.52], [0.11, 4.96, 8.8], [5.86, 10.97, 8.43], [3.9, 4.95, 8.81], [5.85, 1.67, 9.54], [2.0, 5.09, 9.52], [4.05, 1.98, 10.01], [2.01, 8.25, 10.18], [0.03, 1.98, 10.04], [4.23, 6.47, 10.34], [7.48, 6.47, 10.34], [0.08, 8.26, 10.41], [4.04, 8.27, 10.42], [1.98, 1.92, 10.1], [0.31, 10.64, 10.45], [3.67, 10.63, 10.45], [7.54, 3.65, 10.81], [4.16, 3.65, 10.8], [5.86, 8.83, 10.79], [7.41, 0.94, 11.63], [5.85, 11.29, 11.68], [4.22, 0.96, 11.63], [5.85, 5.15, 11.91], [2.0, 4.28, 11.95], [3.57, 8.56, 12.37], [2.01, 10.66, 12.38], [0.43, 8.57, 12.37], [1.95, 0.75, 13.12], [3.65, 5.72, 13.25], [0.33, 5.72, 13.25], [4.2, 11.38, 13.51], [7.53, 11.38, 13.51], [5.83, 7.37, 13.58], [3.71, 1.16, 13.59], [7.64, 1.19, 13.62], [0.43, 3.02, 13.71], [3.5, 3.03, 13.74], [7.68, 7.5, 13.89], [5.8, 1.37, 13.91], [3.75, 7.51, 13.93], [5.84, 4.39, 14.41], [1.98, 7.64, 14.54], [4.08, 4.53, 15.01], [2.03, 10.66, 15.04], [0.15, 4.53, 15.05], [4.32, 9.01, 15.21], [7.39, 9.01, 15.24], [0.18, 10.84, 15.33], [4.11, 10.87, 15.36], [1.99, 4.66, 15.37], [0.3, 0.66, 15.43], [3.62, 0.66, 15.44], [7.49, 6.31, 15.69], [4.17, 6.32, 15.7], [5.88, 11.28, 15.83], [7.36, 3.52, 16.58], [5.8, 1.4, 16.59], [4.29, 3.55, 16.61], [5.84, 7.75, 16.95], [1.99, 6.81, 16.98], [3.54, 11.02, 17.32], [1.95, 0.82, 17.33], [0.46, 11.04, 17.34], [1.95, 3.28, 18.1], [3.65, 8.24, 18.23], [0.33, 8.25, 18.23], [4.14, 1.57, 18.49], [7.46, 1.57, 18.49], [5.83, 9.9, 18.56], [3.71, 3.69, 18.57], [7.64, 3.72, 18.6], [0.43, 5.55, 18.69], [3.5, 5.56, 18.72], [7.68, 10.03, 18.87], [5.8, 3.9, 18.89], [3.75, 10.04, 18.91], [5.84, 6.92, 19.39], [1.98, 10.17, 19.52], [4.08, 7.06, 19.99], [1.96, 0.85, 20.02], [0.15, 7.06, 20.04], [4.32, 11.53, 20.19], [7.39, 11.54, 20.22], [0.11, 1.03, 20.31], [4.04, 1.06, 20.34], [1.99, 7.19, 20.35], [0.3, 3.19, 20.41], [3.62, 3.19, 20.42], [7.49, 8.84, 20.67], [4.17, 8.85, 20.68], [5.81, 1.47, 20.81], [7.39, 6.02, 21.58], [5.81, 3.95, 21.48], [4.24, 6.02, 21.58], [5.83, 10.25, 21.99], [1.98, 9.39, 22.0], [3.5, 1.23, 22.31], [1.97, 3.32, 22.21], [0.37, 1.25, 22.32], [1.96, 5.78, 23.15], [3.7, 10.81, 23.24], [0.27, 10.8, 23.24], [4.15, 3.97, 23.42], [7.5, 3.96, 23.42], [5.77, 0.19, 23.8], [3.82, 6.32, 23.52], [0.08, 6.32, 23.52], [0.36, 8.11, 23.7], [3.58, 8.12, 23.7], [0.03, 0.23, 23.87], [5.81, 6.36, 23.73], [3.69, 0.23, 23.89], [5.82, 9.36, 24.64], [1.91, 0.4, 24.41], [3.93, 9.66, 25.21], [1.97, 3.58, 25.36], [0.07, 9.65, 25.22], [4.1, 1.81, 25.26], [7.45, 1.81, 25.27], [0.04, 3.67, 25.19], [3.98, 3.68, 25.2], [1.98, 9.63, 25.19], [0.16, 5.7, 25.37], [3.74, 5.71, 25.36], [7.54, 11.42, 25.73], [4.12, 11.43, 25.73], [5.8, 3.96, 25.91], [7.49, 8.68, 26.79], [5.81, 6.83, 26.23], [4.15, 8.69, 26.79], [5.76, 0.59, 26.5], [3.84, 0.52, 40.5], [5.82, 10.8, 40.62], [5.82, 10.8, 37.77], [3.84, 0.52, 37.74], [3.84, 0.52, 34.92], [5.82, 10.8, 34.92], [5.82, 10.76, 32.04], [3.83, 0.51, 32.14], [3.78, 0.5, 29.44], [5.82, 10.9, 29.22], [3.89, 8.74, 40.5], [5.8, 6.69, 40.62], [5.8, 6.69, 37.77], [3.88, 8.74, 37.74], [3.89, 8.74, 34.92], [5.8, 6.68, 34.92], [5.8, 6.72, 32.05], [3.89, 8.74, 32.06], [3.88, 8.77, 28.98], [5.79, 6.64, 29.26], [3.86, 4.63, 40.5], [5.77, 2.57, 40.62], [5.77, 2.57, 37.77], [3.86, 4.63, 37.74], [3.86, 4.63, 34.92], [5.77, 2.57, 34.92], [5.77, 2.57, 32.08], [3.86, 4.63, 32.11], [3.84, 4.63, 29.37], [5.77, 2.53, 29.22], [7.68, 0.52, 40.5], [1.98, 10.8, 40.62], [1.97, 10.8, 37.77], [7.68, 0.52, 37.74], [7.69, 0.52, 34.92], [1.98, 10.8, 34.92], [1.97, 10.74, 32.06], [7.69, 0.52, 32.14], [0.05, 0.51, 29.44], [1.98, 10.82, 29.26], [7.73, 8.74, 40.5], [1.95, 6.69, 40.62], [1.95, 6.69, 37.77], [7.73, 8.74, 37.74], [7.73, 8.74, 34.92], [1.95, 6.68, 34.92], [1.95, 6.73, 32.04], [7.72, 8.74, 32.06], [0.06, 8.77, 28.98], [1.95, 6.66, 29.23], [7.71, 4.63, 40.5], [1.93, 2.57, 40.62], [1.93, 2.57, 37.77], [7.7, 4.63, 37.74], [7.71, 4.63, 34.92], [1.93, 2.57, 34.92], [1.93, 2.58, 32.09], [7.7, 4.63, 32.11], [0.04, 4.63, 29.37], [1.93, 2.59, 29.23]], "relaxed_positions_A": [[1.99, 1.76, 7.39], [3.6, 5.96, 7.38], [2.03, 7.79, 7.63], [0.42, 5.97, 7.38], [2.04, 10.53, 7.87], [3.7, 3.14, 8.25], [0.28, 3.14, 8.25], [4.09, 8.83, 8.58], [7.66, 8.84, 8.55], [5.85, 4.94, 8.92], [3.83, 10.87, 8.66], [0.08, 10.88, 8.66], [0.35, 0.37, 8.49], [3.62, 0.39, 8.52], [0.11, 4.96, 8.8], [5.86, 10.97, 8.43], [3.9, 4.95, 8.81], [5.85, 1.67, 9.54], [2.0, 5.09, 9.52], [4.05, 1.98, 10.01], [2.01, 8.25, 10.18], [0.03, 1.98, 10.04], [4.23, 6.47, 10.34], [7.48, 6.47, 10.34], [0.08, 8.26, 10.41], [4.04, 8.27, 10.42], [1.98, 1.92, 10.1], [0.31, 10.64, 10.45], [3.67, 10.63, 10.45], [7.54, 3.65, 10.81], [4.16, 3.65, 10.8], [5.86, 8.83, 10.79], [7.41, 0.94, 11.63], [5.85, 11.29, 11.68], [4.22, 0.96, 11.63], [5.85, 5.15, 11.91], [2.0, 4.28, 11.95], [3.57, 8.56, 12.37], [2.01, 10.66, 12.38], [0.43, 8.57, 12.37], [1.95, 0.75, 13.12], [3.65, 5.72, 13.25], [0.33, 5.72, 13.25], [4.2, 11.38, 13.51], [7.53, 11.38, 13.51], [5.83, 7.37, 13.58], [3.71, 1.16, 13.59], [7.64, 1.19, 13.62], [0.43, 3.02, 13.71], [3.5, 3.03, 13.74], [7.68, 7.5, 13.89], [5.8, 1.37, 13.91], [3.75, 7.51, 13.93], [5.84, 4.39, 14.41], [1.98, 7.64, 14.54], [4.08, 4.53, 15.01], [2.03, 10.66, 15.04], [0.15, 4.53, 15.05], [4.32, 9.01, 15.21], [7.39, 9.01, 15.24], [0.18, 10.84, 15.33], [4.11, 10.87, 15.36], [1.99, 4.66, 15.37], [0.3, 0.66, 15.43], [3.62, 0.66, 15.44], [7.49, 6.31, 15.69], [4.17, 6.32, 15.7], [5.88, 11.28, 15.83], [7.36, 3.52, 16.58], [5.8, 1.4, 16.59], [4.29, 3.55, 16.61], [5.84, 7.75, 16.95], [1.99, 6.81, 16.98], [3.54, 11.02, 17.32], [1.95, 0.82, 17.33], [0.46, 11.04, 17.34], [1.95, 3.28, 18.1], [3.65, 8.24, 18.23], [0.33, 8.25, 18.23], [4.14, 1.57, 18.49], [7.46, 1.57, 18.49], [5.83, 9.9, 18.56], [3.71, 3.69, 18.57], [7.64, 3.72, 18.6], [0.43, 5.55, 18.69], [3.5, 5.56, 18.72], [7.68, 10.03, 18.87], [5.8, 3.9, 18.89], [3.75, 10.04, 18.91], [5.84, 6.92, 19.39], [1.98, 10.17, 19.52], [4.08, 7.06, 19.99], [1.96, 0.85, 20.02], [0.15, 7.06, 20.04], [4.32, 11.53, 20.19], [7.39, 11.54, 20.22], [0.11, 1.03, 20.31], [4.04, 1.06, 20.34], [1.99, 7.19, 20.35], [0.3, 3.19, 20.41], [3.62, 3.19, 20.42], [7.49, 8.84, 20.67], [4.17, 8.85, 20.68], [5.81, 1.47, 20.81], [7.4, 6.02, 21.56], [5.82, 3.93, 21.53], [4.25, 6.03, 21.57], [5.82, 10.23, 22.03], [1.98, 9.39, 22.03], [3.5, 1.23, 22.29], [1.97, 3.31, 22.24], [0.38, 1.25, 22.3], [1.97, 5.79, 23.12], [3.69, 10.81, 23.22], [0.28, 10.81, 23.21], [4.13, 3.98, 23.44], [7.52, 3.97, 23.44], [5.77, 0.19, 23.71], [3.81, 6.3, 23.54], [0.08, 6.3, 23.54], [0.34, 8.1, 23.71], [3.61, 8.1, 23.7], [-0.0, 0.22, 23.86], [5.81, 6.32, 23.73], [3.67, 0.23, 23.9], [5.82, 9.38, 24.61], [1.9, 0.46, 24.4], [3.92, 9.65, 25.21], [1.97, 3.56, 25.38], [0.06, 9.65, 25.21], [4.15, 1.81, 25.21], [7.4, 1.82, 25.23], [0.03, 3.66, 25.23], [3.98, 3.68, 25.22], [1.98, 9.63, 25.14], [0.17, 5.7, 25.38], [3.73, 5.71, 25.37], [7.53, 11.44, 25.69], [4.13, 11.44, 25.69], [5.8, 3.98, 25.93], [7.49, 8.7, 26.78], [5.81, 6.82, 26.28], [4.15, 8.71, 26.78], [5.76, 0.57, 26.54], [3.84, 0.53, 40.54], [5.81, 10.81, 40.66], [5.81, 10.81, 37.81], [3.83, 0.52, 37.78], [3.84, 0.52, 34.96], [5.81, 10.81, 34.96], [5.81, 10.77, 32.08], [3.83, 0.52, 32.17], [3.78, 0.52, 29.49], [5.82, 10.91, 29.2], [3.88, 8.75, 40.54], [5.79, 6.7, 40.66], [5.79, 6.69, 37.81], [3.88, 8.75, 37.78], [3.88, 8.75, 34.96], [5.79, 6.69, 34.96], [5.79, 6.73, 32.1], [3.89, 8.75, 32.08], [3.87, 8.78, 29.03], [5.79, 6.65, 29.26], [3.86, 4.64, 40.54], [5.77, 2.58, 40.66], [5.77, 2.58, 37.81], [3.86, 4.64, 37.78], [3.86, 4.64, 34.96], [5.77, 2.58, 34.96], [5.77, 2.58, 32.14], [3.86, 4.64, 32.14], [3.84, 4.63, 29.41], [5.77, 2.54, 29.19], [7.68, 0.53, 40.54], [1.97, 10.81, 40.66], [1.97, 10.81, 37.81], [7.68, 0.52, 37.78], [7.68, 0.52, 34.96], [1.97, 10.81, 34.96], [1.97, 10.75, 32.1], [7.68, 0.52, 32.17], [0.04, 0.52, 29.49], [1.97, 10.84, 29.25], [7.72, 8.75, 40.54], [1.95, 6.7, 40.66], [1.95, 6.69, 37.81], [7.72, 8.75, 37.78], [7.73, 8.75, 34.96], [1.95, 6.69, 34.96], [1.95, 6.74, 32.07], [7.72, 8.75, 32.08], [0.05, 8.78, 29.03], [1.95, 6.66, 29.21], [7.7, 4.64, 40.54], [1.93, 2.58, 40.66], [1.92, 2.58, 37.81], [7.7, 4.64, 37.78], [7.7, 4.64, 34.96], [1.93, 2.58, 34.96], [1.93, 2.59, 32.15], [7.7, 4.64, 32.14], [0.03, 4.63, 29.41], [1.92, 2.59, 29.23]], "largest_force_eV_per_A": 0.022}, "notes_on_the_results": {"warnings": ["SrNb₂O₆'s bare levels, and so the dipole, are those of its partly filled plane, and may be far from a real surface's. So may the line-up, where the crystals hardly bond.", "YP has few states at its Fermi level, which its faces, strain or doping can therefore move, and it's calculated without spin–orbit coupling."]}, "run_times": ["structure search with the learned potential PET-MAD and D3 (204 atoms): 585 s on 16 vCPUs (AMD EPYC).", "r²SCAN+rVV10 potentials and edges of a bulk crystal in our DFT code (36 atoms): 17 s on 16 vCPUs (AMD EPYC).", "HSE06 band edges of a bulk crystal in our DFT code (36 atoms): 12 s on 60 vCPUs (AMD EPYC).", "r²SCAN+rVV10 relaxation of a slab in our DFT code, 5 runs (60 to 204 atoms): 19 to 1,831 s each on 16 vCPUs (AMD EPYC, Intel Xeon).", "r²SCAN+rVV10 single point of a slab in our DFT code, 4 runs (144 to 204 atoms): 225 to 563 s each on 60 vCPUs (Intel Xeon).", "r²SCAN+rVV10 single point of a slab in our DFT code (60 atoms): 36 s on 16 vCPUs (Intel Xeon)."]}